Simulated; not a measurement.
{"series": "Ordered monolayers: R–OH → RO* + ½ H₂; bare Ag(111); 5.56 molecules per nm²", "what_changes": "the tail", "about": "These values are gathered from the members' own records, and the series may have further members that aren't given here. A pair of members is compared in the methods that have both. The methods disagree on it if two put it in opposite orders, each by more than any stated margin, and it's otherwise too close to tell if one is within that margin. Signs are counted likewise. A percentage is null where the mean size is within the margin. Agreement between methods doesn't show that they're right.", "quantities": [{"quantity": "the energy of the equation, per molecule, in eV", "methods_and_checks": ["Plane-wave PAW DFT in VASP 6.6.1, at 0 K with no vibrations. rev-vdW-DF2 relaxed the structures, and r²SCAN+rVV10, optB88-vdW and BEEF-vdW are single points on those. These calculations missed our marks against measured monolayers, as their changes of work function are off by 69 to 87%, mostly too negative, and their energies are unchecked. A second, harder search of 55 random layers found a packing over 0.1 eV lower for 3 of them, by up to 0.3 eV (16%). It moved their changes of work function, which depend strongly on the packing, by about 0.14 eV (12%) on average, and by up to 1.6 eV."], "members": [{"member": "R = butyl", "rev-vdW-DF2": 0.01, "r²SCAN+rVV10": -0.16, "optB88-vdW": -0.19, "BEEF-vdW": 0.39}, {"member": "R = octyl", "rev-vdW-DF2": -0.32, "r²SCAN+rVV10": -0.52, "optB88-vdW": -0.68, "BEEF-vdW": 0.22}, {"member": "R = dodecyl", "rev-vdW-DF2": -0.66, "r²SCAN+rVV10": -0.87, "optB88-vdW": -1.16, "BEEF-vdW": 0.03}], "agreement": {"margin": 0.1, "all methods": {"on_each_member's_sign": {"agree": 0, "disagree": 2, "too_close_to_tell": 1}, "on_each_pair's_order": {"agree": 3, "disagree": 0}}, "r²SCAN+rVV10 against rev-vdW-DF2": {"on_each_member's_sign": {"agree": 2, "disagree": 0, "too_close_to_tell": 1}, "on_each_pair's_order": {"agree": 3, "disagree": 0}, "mean_difference": -0.193, "mean_absolute_difference_as_percent_of_the_mean_size": 58.6, "mean_absolute_difference_in_changes_between_members_as_percent_of_their_mean_size": 6.0}, "optB88-vdW against rev-vdW-DF2": {"on_each_member's_sign": {"agree": 2, "disagree": 0, "too_close_to_tell": 1}, "on_each_pair's_order": {"agree": 3, "disagree": 0}, "mean_difference": -0.353, "mean_absolute_difference_as_percent_of_the_mean_size": 107.1, "mean_absolute_difference_in_changes_between_members_as_percent_of_their_mean_size": 44.8}, "BEEF-vdW against rev-vdW-DF2": {"on_each_member's_sign": {"agree": 0, "disagree": 1, "too_close_to_tell": 2}, "on_each_pair's_order": {"agree": 3, "disagree": 0}, "mean_difference": 0.537, "mean_absolute_difference_as_percent_of_the_mean_size": 162.6, "mean_absolute_difference_in_changes_between_members_as_percent_of_their_mean_size": 46.3}}}, {"quantity": "the change of work function, in eV", "methods_and_checks": ["Plane-wave PAW DFT in VASP 6.6.1, at 0 K with no vibrations. rev-vdW-DF2 relaxed the structures, and r²SCAN+rVV10, optB88-vdW and BEEF-vdW are single points on those. These calculations missed our marks against measured monolayers, as their changes of work function are off by 69 to 87%, mostly too negative, and their energies are unchecked. A second, harder search of 55 random layers found a packing over 0.1 eV lower for 3 of them, by up to 0.3 eV (16%). It moved their changes of work function, which depend strongly on the packing, by about 0.14 eV (12%) on average, and by up to 1.6 eV."], "members": [{"member": "R = butyl", "rev-vdW-DF2": -0.71, "r²SCAN+rVV10": -0.58, "optB88-vdW": -0.68, "BEEF-vdW": -0.47}, {"member": "R = octyl", "rev-vdW-DF2": -0.78, "r²SCAN+rVV10": -0.65, "optB88-vdW": -0.72, "BEEF-vdW": -0.53}, {"member": "R = dodecyl", "rev-vdW-DF2": -0.76, "r²SCAN+rVV10": -0.63, "optB88-vdW": -0.72, "BEEF-vdW": -0.52}], "agreement": {"margin": 0.3, "all methods": {"on_each_member's_sign": {"agree": 3, "disagree": 0}, "on_each_pair's_order": {"agree": 0, "disagree": 0, "too_close_to_tell": 3}}, "r²SCAN+rVV10 against rev-vdW-DF2": {"on_each_member's_sign": {"agree": 3, "disagree": 0}, "on_each_pair's_order": {"agree": 0, "disagree": 0, "too_close_to_tell": 3}, "mean_difference": 0.13, "mean_absolute_difference_as_percent_of_the_mean_size": 17.3, "mean_absolute_difference_in_changes_between_members_as_percent_of_their_mean_size": null}, "optB88-vdW against rev-vdW-DF2": {"on_each_member's_sign": {"agree": 3, "disagree": 0}, "on_each_pair's_order": {"agree": 0, "disagree": 0, "too_close_to_tell": 3}, "mean_difference": 0.0433, "mean_absolute_difference_as_percent_of_the_mean_size": 5.8, "mean_absolute_difference_in_changes_between_members_as_percent_of_their_mean_size": null}, "BEEF-vdW against rev-vdW-DF2": {"on_each_member's_sign": {"agree": 3, "disagree": 0}, "on_each_pair's_order": {"agree": 0, "disagree": 0, "too_close_to_tell": 3}, "mean_difference": 0.243, "mean_absolute_difference_as_percent_of_the_mean_size": 32.4, "mean_absolute_difference_in_changes_between_members_as_percent_of_their_mean_size": null}}}]}